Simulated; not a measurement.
{"reaction": "Rh(CH2CHCH2)(CO)2 + H2O → RhH(CH2CHCH2)(OH)(CO)2", "what": "Oxidative addition in the gas: the metal inserts into the O–H bond of H2O.", "abbreviations": {"CH2CHCH2": "allyl"}, "about": "One reaction of two uncharged molecules in the gas. The first is a precursor for atomic layer or chemical vapour deposition, a fragment of one or the product of its earlier exchanges, and the other a co-reactant, etchant, by-product or radical that it may meet. Such reactions run where doses overlap, and are only analogues of those on a surface. The reaction was listed by rule, so the same pair may react faster in another way, and its molecules may never have been made. Each is taken as a monomer, though some, such as BH3 and many of Al's, dimerise. Formulas show which atoms are joined, and no multiple bonds.", "method": {"program": "PySCF 2.15.1, in Gaussian basis sets with density fitting. Elements beyond Kr have scalar-relativistic core potentials, and lighter ones no relativity.", "search": "The learned potential OrbMol-v2 searched each molecule's shapes, conformers and spins. It sought the path from random guesses with the bonds half made, and by drawing the free molecules together, and followed each saddle down on both sides. Isomers of one complex are taken to interconvert freely.", "structures": "The lowest few forms of each molecule and the lowest path's saddles were relaxed in ωB97X-D3(BJ), in def2-TZVP with def2-SVP on C and H. So were that path's intermediates, and the reactants' complex and the deepest one where the potential binds them by over 34 kJ/mol, in one whole spin. That functional also gave the harmonic vibrations (by finite differences), the dipoles, the Mayer bond orders and the Hirshfeld charges, whose free atoms are spherical, spin-restricted Hartree–Fock ones.", "energies": "Single points on those structures in def2-TZVPD, with no counterpoise correction. ωB97M-V is the main method, and each molecule has the spin that is lowest in it. Open shells are unrestricted, and so is a singlet saddle, pair's complex or molecule with a partly filled d shell, where ωB97X-D3(BJ) finds that lower. Those states were tested for stability only in that functional, from which the others start. The d⁰ molecules of Cr, Ru and Os were tested too, unless a doubt says otherwise, but are taken as open shells only where all four functionals prefer that by 8 kJ/mol or more, since exact exchange favours it. Other singlet molecules are restricted and untested. r²SCAN has no exact exchange, and usually puts barriers too low. Spin–orbit coupling is left out, but for the levels of free O, OH and halogen atoms, which are from separate first-order PBE0 runs in our DFT code.", "CCSD(T)": "On restricted Hartree–Fock orbitals with a frozen core, in def2-TZVPP, plus MP2's change on going to def2-QZVPP. It isn't extrapolated to a complete basis. Transition metals' outer s and p shells, and the d shells of Ga to Br and In to I, are correlated in these valence bases with no counterpoise correction, which overbinds their saddles and complexes (by up to 26 kJ/mol, or 39%, in a few tests in MP2).", "thermal_terms": "Ideal gases at 1 bar, of rigid rotors with unscaled harmonic vibrations, each in one conformer. The entropy of modes under about 100 cm⁻¹ is damped by Grimme's formula. All the methods share these terms.", "rates": "Transition-state theory from the free reactants over each saddle, with Eckart's tunnelling. That is in series with their meeting, as hard spheres 5 Å across, and with the products' parting, by detailed balance with such a meeting (or for a single product, with its falling apart at kT/h). They're forward rates, in the limit of high pressure, with any complex in a steady state. An error of 10 kJ/mol changes one eightfold at 300 °C. The shared entropies' error can be tenfold too, and isn't in the spread."}, "known_errors": ["Against measurements on small molecules, ωB97M-V missed three of our five marks. Its reaction enthalpies are off by 7 kJ/mol on average (8%) in 27 cases with no transition metal, which passed, and by 20 (24%) in 14 with one, which missed. Its 16 rates of abstraction are off threefold on average, which passed. Its 12 other rates are off twentyfold, and their changes between like cases by 106%, which missed. The worst are its only two of transition metals: Ti(NMe2)4 with NH3 is ten million times too slow, for no known reason, and Fe(CO)4 with H2, which changes spin, 20,000 times too fast. Its 20 activation energies are off by 7 kJ/mol (42%), which missed. In that order CCSD(T), which lacks that Ti case, is off by 6%, 16%, elevenfold, eightfold and 21%. Four more cases have no calculated rate. Nearly all the rates are of silanes and germanes, and none is of Mo, W, Ru, Rh or Ir, nor of an exchange between centres, a silylation, an addition to an oxo or a transfer of O.", "In 47 random cases with a rate, most of them small, a separate search from other random starts gave one over ten times higher in 1 (2%), by 300,000 times, and over ten times lower in 2.", "DFT refines only the potential's lowest saddle for a stage, unless that fails. "], "molecules": {"Rh(CH2CHCH2)(CO)2": {"spin": "singlet", "charges_e": ["Rh +0.16"], "dipole_D": 2.03, "symmetry_number": 1}, "H2O": {"spin": "singlet", "reacting_bonds": ["O–H 0.96 Å, order 1.00"], "dipole_D": 2.05, "symmetry_number": 2}, "RhH(CH2CHCH2)(OH)(CO)2": {"search": "This form is from a further search, which made its ligands change places. It's 7 kJ/mol under the first search's in ωB97M-V, from which the path was sought.", "spin": "singlet", "reacting_bonds": ["Rh–O 2.10 Å, order 0.76", "Rh–H 1.57 Å, order 0.82"], "charges_e": ["Rh +0.36"], "dipole_D": 2.56, "symmetry_number": 1}}, "the_parted_bond_in_the_product": "O–H 3.67 Å, order 0.06", "reaction_enthalpy_at_298_K_kJ_mol": {"ωB97M-V": 93.5, "PW6B95-D3(BJ)": 106.4, "PBE0-D3(BJ)": 103.9, "r²SCAN-D4": 79.3, "CCSD(T)": 93.8, "range": "27.1 kJ/mol, 28% of their mean size", "signs": "agree"}, "of_which_zero_point_kJ_mol": 4.8, "reaction_entropy_at_298_K_J_mol_K": -147.4, "ωB97M-V_reaction_free_energy_at_1_bar_kJ_mol": {"100 °C": 148.6, "200 °C": 163.5, "300 °C": 178.2, "400 °C": 192.7}, "paths": [{"whole_spin": "singlet", "tries": 240, "path": "The lowest found. A lower one may exist.", "stages": [{"saddle_between": "the reactants' complex and the product, by descents on the potential, whose saddle is like this one", "imaginary_mode_cm-1": "1094i", "enthalpy_over_the_free_reactants_at_298_K_kJ_mol": {"ωB97M-V": 175.9, "PW6B95-D3(BJ)": 181.2, "PBE0-D3(BJ)": 173.9, "r²SCAN-D4": 142.9, "CCSD(T)": 170.0, "range": "38.3 kJ/mol, 23% of their mean size", "signs": "agree"}, "of_which_zero_point_kJ_mol": -1.5, "entropy_at_298_K_J_mol_K": -148.7, "parting": ["O–H 1.55 Å, order 0.28"], "forming": ["Rh–O 2.14 Å, order 0.57", "Rh–H 1.57 Å, order 0.65"], "charge_on_the_first_reactants_atoms_e": 0.22, "structure_Å": "Rh 0.00 0.00 0.00; C 1.21 -1.81 1.06; H 1.73 -1.08 1.69; H 0.74 -2.66 1.56; C 1.35 -1.79 -0.31; H 0.92 -2.61 -0.89; C 1.76 -0.59 -1.01; H 1.80 -0.64 -2.10; H 2.53 0.04 -0.55; C -1.03 -0.24 -1.55; O -1.64 -0.36 -2.50; C -1.50 0.30 1.20; O -2.37 0.52 1.90; O 1.34 1.30 1.04; H 0.88 1.80 1.73; H 0.39 1.51 -0.16"}]}], "rates": {"°C": [100, 200, 300, 400], "log10_rate_constant_cm3_per_molecule_and_s": {"ωB97M-V": [-38.4, -33.2, -29.7, -27.2], "PW6B95-D3(BJ)": [-39.2, -33.7, -30.2, -27.6], "PBE0-D3(BJ)": [-38.1, -32.9, -29.5, -27.0], "r²SCAN-D4": [-33.8, -29.5, -26.7, -24.6], "CCSD(T)": [-37.6, -32.5, -29.1, -26.7], "range": [5.4, 4.2, 3.5, 3.0]}, "ωB97M-V_log10_chance_per_collision": [-29.1, -23.9, -20.5, -18.0], "ωB97M-V_limited_at_300_°C_by": "a saddle", "ωB97M-V_tunnelling_factor_at_the_highest_saddle": [2.4, 1.7, 1.4, 1.3]}, "doubts": ["A single product has to lose its energy in collisions, so at a reactor's low pressure the rate can be far lower, or the product may fall apart in another way.", "Some of these results are doubtful; see the notes after them."], "notes_on_the_results": {"doubts": ["In ωB97X-D3(BJ) RhH(CH2CHCH2)(OH)(CO)2 has a singlet form at least 30 kJ/mol lower, in which a new C–O bond has formed and a ligand has left the Rh, so it may not last.", "The product's values are for its lowest isomer, whose new ligands are 177° apart. The path may end in a higher isomer that has them side by side, and no way between the two was sought."]}, "run_times": ["search over shapes, conformers and spins, with the learned potential OrbMol-v2, 3 runs (3 to 16 atoms): 13 to 103 s each on 4 vCPUs (AMD EPYC, Intel Xeon).", "ωB97X-D3(BJ) relaxations and vibrations, and single points in four functionals, in PySCF, 2 runs (13 to 16 atoms): 844 to 1,585 s each on 8 vCPUs (AMD EPYC, Intel Xeon).", "ωB97X-D3(BJ) relaxations and vibrations, and single points in four functionals, in PySCF (3 atoms): 18 s on 4 vCPUs (AMD EPYC).", "search for a reaction's path, with the learned potential OrbMol-v2, 3 runs (16 atoms): 459 to 595 s each on 16 vCPUs (AMD EPYC).", "ωB97X-D3(BJ) saddle search and vibrations, and single points in four functionals, in PySCF (16 atoms): 1,006 s on 8 vCPUs (AMD EPYC).", "CCSD(T) in a triple-zeta basis, and MP2 in that and a quadruple-zeta one, in PySCF, 2 runs (16 atoms): 2,855 to 3,171 s each on 32 vCPUs (AMD EPYC).", "CCSD(T) in a triple-zeta basis, and MP2 in that and a quadruple-zeta one, in PySCF (13 atoms): 2,794 s on 16 vCPUs (AMD EPYC).", "CCSD(T) in a triple-zeta basis, and MP2 in that and a quadruple-zeta one, in PySCF (3 atoms): 5 s on 4 vCPUs (AMD EPYC).", "search for forms with the ligands in other places, with the learned potential OrbMol-v2 (16 atoms): 54 s on 4 vCPUs (AMD EPYC).", "ωB97X-D3(BJ) relaxations and vibrations, and single points in four functionals, in PySCF (16 atoms): 952 s on 16 vCPUs (AMD EPYC)."]}